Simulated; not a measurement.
{"property": "nucleation of a metal on a surface: a small cluster, flat against heaped", "metal": "Al", "atoms": 4, "substrate": "Ru(0001), with a full layer of H in fcc hollows", "series": ["Al clusters on Ru(0001), with a full layer of H in fcc hollows, by the number of atoms", "Clusters of 4 atoms on Ru(0001), with a full layer of H in fcc hollows, by the metal", "Clusters of 4 Al atoms, by the substrate"], "slab": "The slab was cut from the bulk crystal, with 4 atomic layers. The lowest 2 are held at the bulk's places. Its cell has 80 atoms.", "method": "Plane-wave PAW DFT, with a dipole correction, a 3×3 k-mesh and 0.15 eV of Gaussian smearing, from which the energies are extrapolated to none. r²SCAN+rVV10 (cutoff 510 eV) chose the structures. RPBE (510 eV) and PBEsol (510 eV) relaxed those again wherever they give a value, with no wider search. All are on r²SCAN+rVV10's lattice. In the DFT code each final energy had a search for lower electronic states with collinear spins, which doesn't try every magnetic order. There is no spin–orbit, zero-point or thermal term, and no vibrations were calculated. The free atom is in each method's lowest state, which needn't be the real atom's.", "search": "The learned potentials PET-MAD-S v1.6.0 and PET-OMat-S v1.0.0 (with D3) and a third one relaxed 470 random, grown and altered starts, and any that split or came within 4.3 Å of its periodic image was dropped. r²SCAN+rVV10 at 450 eV on a 2×2 k-mesh shifted off Γ began to relax 20 of their low structures, and went on with 7, of which 5 had the full settings. A potential also chose some of the relaxations' steps, but every structure here ends on DFT's own forces (at most 0.06 eV/Å, or 0.08 in the other relaxed methods).", "definitions": "A cluster is heaped if an atom sits on top of others, or stands over 1.2 Å above one and clearly further from the slab, so an upright one counts. Any other is called flat, and can be tilted, puckered or even three-dimensional. Either may be a saddle. One under which a bond of the slab has parted counts apart, as reacted. Reactions, alloying and defects weren't searched for. But for their difference, the energies are of the lower of flat and heaped, and a positive binding is a gain.", "known_errors": "This method missed our own marks against measurements. In r²SCAN+rVV10, dimers' binding on metals had a median error of 47% (0.09 eV; always guessing the measured median gives 34%), too strong in 6 of 14, with the right sign in 10 of 11 changes over 0.1 eV. Lone atoms' binding, nearly all on metals, had a median error of 26% (0.53 eV; always guessing the measured median gives 15%), too strong in 21 of 26, with the right sign in 48 of 62 changes over 0.1 eV. Whether the flat cluster of six is the lower gave the observed wetting in 50 of 59 pairs, and wrongly said 'wets' in 9 and 'does not wet' in 0, while guessing that metals alone are wetted gets 50. No nitride, silica or passivated face was among these. A search of twice the effort from another seed, on 25 random pairs of this sort, ended over 0.1 eV lower for 8 of 129 structures and as much higher for 1 (by at most 1.2 eV, or 11% of that one's binding against free atoms). It found 6 forms that the first hadn't, and missed 3. With a denser mesh (and a metal one layer thicker) or a wider sheet, the binding per atom of 12 clusters of four against free atoms moved by at most 0.09 eV (2%). Heaped less flat moved by at most 0.11 eV (10% of its mean size), but for one case whose new search missed the lowest heap, by 2.0 eV.", "doubts": ["Some of these results are doubtful; see the notes after them."], "energies_eV": {"heaped less flat, for the whole cluster (positive if flat is lower)": {"r²SCAN+rVV10": 0.33, "RPBE": 0.16, "PBEsol": 0.47}, "binding per atom, against lone adatoms": {"r²SCAN+rVV10": 0.49, "RPBE": 0.47, "PBEsol": 0.51}, "binding of the last atom, against a lone adatom": {"r²SCAN+rVV10": 0.49, "RPBE": 0.51, "PBEsol": 0.53}, "energy per atom over the bulk metal": {"r²SCAN+rVV10": 0.24, "RPBE": 0.35, "PBEsol": 0.2}, "binding per atom, against free atoms": {"r²SCAN+rVV10": 3.5, "RPBE": 2.8, "PBEsol": 3.61}, "binding against two clusters, of 2 and 2 atoms": {"r²SCAN+rVV10": 0.42, "RPBE": 0.5}}, "agreement_on_the_sign": {"heaped less flat, for the whole cluster (positive if flat is lower)": "all 3 methods agree", "binding per atom, against lone adatoms": "all 3 methods agree"}, "reacted_over_the_lowest_intact_in_r²SCAN+rVV10_eV": -0.66, "structures_in_r²SCAN+rVV10": {"surface_cell_ang": [[10.79, 0.0], [-5.39, 9.34]], "flat": {"shape": "planar", "raised_atoms": 0, "distances_between_neighbours_ang": [2.66, 2.66, 2.73, 2.73, 2.86], "each_atom's_nearest_in_the_slab_ang": ["H 2.06, H 2.08, H 2.31, Ru 2.48, Ru 2.62, Ru 2.74", "H 2.06, H 2.08, H 2.31, Ru 2.48, Ru 2.62, Ru 2.74", "H 2.04, H 2.11, H 2.11, Ru 2.45, Ru 2.67, Ru 2.67", "H 2.03, H 2.14, H 2.14, Ru 2.56, Ru 2.56, Ru 2.58"], "heights_over_the_clean_slab's_highest_atom_but_H_ang": [2.1, 2.1, 2.1, 2.08], "largest_move_of_a_slab_atom_but_H_ang": 0.21, "bader_charge_e": 4.5, "atoms'_Hirshfeld_moments_muB": [0.0, 0.0, 0.0, 0.0], "moment_of_the_cell_muB": 0.0, "work_function_eV": 4.3, "binding_within_the_cluster_lifted_off_and_frozen_eV": 6.38, "binding_of_that_frozen_cluster_to_the_slab_eV": 7.62, "distance_to_its_periodic_image_ang": 7.2, "atoms_from_its_middle_ang": ["Al 1.43 0.02 0.01", "Al -1.43 0.02 0.01", "Al 0.00 2.26 0.00", "Al 0.00 -2.30 -0.01"], "nearest_slab_atoms_ang": ["H 0.00 -4.05 -1.05", "H 0.00 0.72 -1.33", "H 3.28 0.37 -0.84", "H -3.28 0.38 -0.84", "H 1.37 3.64 -0.81", "H -1.37 3.64 -0.82", "H -1.99 -2.09 -0.78", "H 1.99 -2.08 -0.78", "Ru 0.00 3.82 -1.89", "Ru -2.71 -0.85 -1.94", "Ru 2.71 -0.85 -1.94", "Ru 1.35 -3.17 -2.00", "Ru -1.35 -3.17 -2.00", "Ru 0.00 -0.87 -2.16", "Ru -1.40 1.52 -2.15", "Ru 1.40 1.52 -2.14", "H 4.08 -1.64 -1.05", "H -4.08 -1.64 -1.05", "H -2.61 -4.04 -1.07", "H 2.61 -4.04 -1.07", "H 0.00 5.41 -1.03"]}, "heaped": {"shape": "three-dimensional", "raised_atoms": 1, "distances_between_neighbours_ang": [2.54, 2.54, 2.54, 2.79, 2.79, 2.79], "each_atom's_nearest_in_the_slab_ang": ["H 1.93, H 2.22, H 2.22, Ru 2.57, Ru 2.57, Ru 2.69", "H 3.64", "H 1.93, H 2.22, H 2.22, Ru 2.57, Ru 2.57, Ru 2.69", "H 1.93, H 2.22, H 2.22, Ru 2.57, Ru 2.57, Ru 2.69"], "heights_over_the_clean_slab's_highest_atom_but_H_ang": [2.12, 4.09, 2.12, 2.12], "largest_move_of_a_slab_atom_but_H_ang": 0.08, "bader_charge_e": 3.43, "atoms'_Hirshfeld_moments_muB": [0.0, 0.5, 0.0, 0.0], "moment_of_the_cell_muB": 1.4, "work_function_eV": 4.6, "binding_within_the_cluster_lifted_off_and_frozen_eV": 6.2, "binding_of_that_frozen_cluster_to_the_slab_eV": 7.47, "distance_to_its_periodic_image_ang": 8.0, "atoms_from_its_middle_ang": ["Al -1.40 0.81 -0.49", "Al 0.00 0.00 1.47", "Al 1.40 0.81 -0.49", "Al 0.00 -1.61 -0.49"], "nearest_slab_atoms_ang": ["H 2.79 1.61 -1.56", "H 0.00 -3.22 -1.56", "H -2.79 1.61 -1.56", "H -1.99 -1.15 -1.35", "H 1.99 -1.15 -1.35", "H 0.00 2.30 -1.35", "Ru 2.71 -0.02 -2.54", "Ru 1.34 2.35 -2.54", "Ru -1.34 2.35 -2.54", "Ru -2.71 -0.02 -2.54", "Ru 1.37 -2.34 -2.54", "Ru -1.37 -2.34 -2.54", "Ru 0.00 0.00 -2.64", "H 4.07 -0.72 -1.56", "H 2.66 -3.17 -1.56", "H -4.07 -0.72 -1.56", "H -1.41 3.89 -1.56", "H -2.66 -3.17 -1.56", "H 1.41 3.89 -1.56"]}, "reacted": {"shape": "planar", "distances_between_neighbours_ang": [2.56, 2.57, 2.58], "each_atom's_nearest_in_the_slab_ang": ["H 1.82, Ru 2.54, Ru 2.59, Ru 2.63", "H 1.78, H 1.99, Ru 2.46, Ru 2.56, Ru 2.58", "H 1.99, Ru 2.58, Ru 2.58, Ru 2.62", "H 1.75, Ru 2.51, Ru 2.52, Ru 2.56"], "heights_over_the_clean_slab's_highest_atom_but_H_ang": [2.09, 2.03, 2.08, 1.99], "slab_bonds_parted": {"H–Ru": 8}, "largest_move_of_a_slab_atom_but_H_ang": 0.17, "atoms'_Hirshfeld_moments_muB": [0.0, 0.0, 0.0, 0.0], "moment_of_the_cell_muB": 0.0, "work_function_eV": 4.38, "distance_to_its_periodic_image_ang": 4.8, "atoms_from_its_middle_ang": ["Al 0.51 -1.19 0.04", "Al 0.61 3.50 -0.02", "Al -0.47 1.19 0.03", "Al -0.65 -3.50 -0.06"], "nearest_slab_atoms_ang": ["H -2.21 -4.26 -0.32", "H 2.28 2.92 -0.26", "H 2.26 -1.58 -0.25", "H -2.10 1.78 -0.93", "H -0.55 4.92 -0.79", "H -0.08 -5.36 -0.77", "H 1.50 -3.31 -0.85", "Ru 0.74 5.00 -1.97", "H -1.76 -1.35 -1.00", "Ru 0.74 -4.39 -1.95", "Ru -0.59 -2.02 -2.10", "Ru -1.99 -4.36 -2.06", "Ru -0.61 2.64 -2.10", "Ru 2.14 2.67 -1.93", "Ru 0.74 0.28 -2.06", "Ru -1.95 0.31 -1.95", "Ru 2.10 -1.98 -1.89", "H 1.96 0.99 -1.05", "H 0.87 6.52 -0.99"]}}, "lone_adatom": {"binding_against_the_free_atom_eV": {"r²SCAN+rVV10": 3.01, "RPBE": 2.34, "PBEsol": 3.1}, "in_r²SCAN+rVV10": {"each_atom's_nearest_in_the_slab_ang": ["H 1.96, H 1.96, H 1.96, Ru 2.59, Ru 2.59, Ru 2.59"], "heights_over_the_clean_slab's_highest_atom_but_H_ang": [2.09], "largest_move_of_a_slab_atom_but_H_ang": 0.07, "bader_charge_e": 1.29, "atoms'_Hirshfeld_moments_muB": [0.5], "moment_of_the_cell_muB": 0.1, "work_function_eV": 4.76}}, "free_atom's_unpaired_electrons": {"r²SCAN+rVV10": 1.0, "RPBE": 1.0, "PBEsol": 1.0}, "bulk_metal_cohesive_energy_eV": {"r²SCAN+rVV10": 3.74, "RPBE": 3.16, "PBEsol": 3.81}, "clean_slab_in_r²SCAN+rVV10": {"work_function_eV": 5.06}, "other_runs": "Those of the lone adatom, the clean slab and the other references are in this pair's record of two atoms, and each smaller cluster's in its own.", "notes_on_the_results": {"doubts": ["With 4 Al a learned potential gave a lower structure that came too near its periodic image, such as an endless chain, so a larger cell may hold a lower and longer shape.", "With 2, 3 and 4 Al a reacted structure lies lower in r²SCAN+rVV10, so the intact ones that the energies use are only metastable."]}, "run_times": ["relaxations with a learned potential, and not DFT, 5 runs (84 atoms): 1 to 14 s each on one shared H100.", "search for a cluster's structures on the learned potential PET-MAD-S v1.6.0 (84 atoms): 541 s on 8 vCPUs (AMD EPYC).", "search for a cluster's structures on the learned potential PET-OMat-S v1.0.0 (84 atoms): 302 s on 8 vCPUs (AMD EPYC).", "r²SCAN+rVV10 points of a first look at a cluster, in the DFT code, 7 runs (84 atoms): 79 to 207 s each on 8 vCPUs (AMD EPYC, AMD EPYC 9755, Intel Xeon).", "r²SCAN+rVV10 points of a first look at a cluster (first steps chosen on PET-OMat-S v1.0.0, corrected to them), in the DFT code, 7 runs (84 atoms): 77 to 221 s each on 8 vCPUs (AMD EPYC, AMD EPYC 9755, Intel Xeon).", "r²SCAN+rVV10 points of a first look at a cluster (first steps chosen on PET-MAD-S v1.6.0, corrected to them), in the DFT code, 6 runs (84 atoms): 86 to 370 s each on 8 vCPUs (AMD EPYC, AMD EPYC 9755, Intel Xeon).", "r²SCAN+rVV10 points that relax a cluster (first steps chosen on PET-MAD-S v1.6.0, corrected to them), in the DFT code, 2 runs (84 atoms): 141 to 207 s each on 8 vCPUs (AMD EPYC 9755, Intel Xeon).", "r²SCAN+rVV10 points that relax a cluster (first steps chosen on PET-OMat-S v1.0.0, corrected to them), in the DFT code (84 atoms): 191 s on 8 vCPUs (Intel Xeon).", "r²SCAN+rVV10 points that relax a cluster, with the search for lower states (first steps chosen on PET-MAD-S v1.6.0, corrected to them), in the DFT code, 2 runs (84 atoms): 938 to 1,077 s each on 16 vCPUs (AMD EPYC, Intel Xeon).", "r²SCAN+rVV10 points that relax a cluster, with the search for lower states (first steps chosen on PET-OMat-S v1.0.0, corrected to them), in the DFT code (84 atoms): 3,467 s on 16 vCPUs (Intel Xeon).", "r²SCAN+rVV10 points that relax a cluster, with the search for lower states, in the DFT code, 2 runs (84 atoms): 1,140 to 3,215 s each on 16 vCPUs (AMD EPYC, Intel Xeon).", "RPBE points that relax a cluster, with the search for lower states (first steps chosen on PET-MAD-S v1.6.0, corrected to them), in the DFT code (84 atoms): 1,234 s on 16 vCPUs (Intel Xeon).", "PBEsol points that relax a cluster, with the search for lower states (first steps chosen on PET-MAD-S v1.6.0, corrected to them), in the DFT code (84 atoms): 558 s on 16 vCPUs (AMD EPYC 9755).", "r²SCAN+rVV10 single points of a cluster lifted off its slab, with the search for lower states, in the DFT code, 2 runs (4 atoms): 129 to 484 s each on 8 vCPUs (AMD EPYC 9755, Intel Xeon).", "RPBE points that relax a cluster, with the search for lower states (first steps chosen on PET-OMat-S v1.0.0, corrected to them), in the DFT code (84 atoms): 610 s on 16 vCPUs (Intel Xeon).", "PBEsol points that relax a cluster, with the search for lower states (first steps chosen on PET-OMat-S v1.0.0, corrected to them), in the DFT code (84 atoms): 720 s on 16 vCPUs (Intel Xeon 6975P-C)."]}